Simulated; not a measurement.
{"formula": "Co2ZnGa5", "space_group": "P4_2/m", "property": "plasma frequency and Fermi velocity", "method": {"name": "r²SCAN", "program": "The DFT code and BoltzTraP2 26.3.1", "known_error": "In our tests on 28 metals, its plasma frequencies missed the measured ones by 13% in the median and were mostly too high, most of all in the magnets Fe and FeSn, at 1.7 and 2.6 times the measured."}, "notes": ["BoltzTraP2 interpolated the bands from 330 irreducible k-points. The sums over the Fermi surface are at 300 K, without spin–orbit coupling. The plasma frequency is Drude's, unscreened. All electrons are taken to have one mean free path λ, which isn't calculated. Correlations that make electrons heavier are left out.", "These are the figures of the magnetic order that is given, and can change much with that order."], "caution": "The crystal's structure or ground state is in some doubt; see the notes after the results.", "values": {"plasma_frequency_eV": 2.22, "rms_fermi_velocity_1e5_m_per_s": 3.73, "resistivity_times_mean_free_path_1e-16_ohm_m2": 52.1, "lowest_plasma_frequency_eV": 2.0, "highest_plasma_frequency_eV": 2.62, "resistivity_times_mean_free_path_along_best_axis_1e-16_ohm_m2": 38.1, "resistivity_times_mean_free_path_along_worst_axis_1e-16_ohm_m2": 63.8, "spin_polarisation_of_current_percent": 96}, "structure": {"cell": {"a": 6.22, "c": 6.288}, "sites": [["Co", "4j", 0.1588, 0.3525, 0], ["Zn", "2a", 0, 0, 0], ["Ga", "2b", 0.5, 0.5, 0], ["Ga", "8k", 0.148, 0.6633, 0.2394]], "relaxed_in": "r²SCAN", "starting_structure": "a guess, made by putting other elements into another crystal's structure, and relaxing or resizing it with learned potentials"}, "ground_state": {"method": "r²SCAN", "program": "dft", "energy_above_hull_meV_per_atom": 0, "magnetic_order": "ferromagnetic"}, "notes_on_the_results": {"notes": ["The plasma frequency is 2.00 eV in the ab plane and 2.62 along c, with a root mean square of 2.22.", "The resistivity times λ is 63.8 × 10⁻¹⁶ Ω m² in the ab plane and 38.1 along c, with a harmonic mean of 52.1.", "The mean plasma frequency is 2.20 eV for the majority spin and 0.31 eV for the minority spin, which add in squares. In these sums the two spins have 0.09 and 0.12 states per eV and atom, with root-mean-square velocities of 5.74 and 0.67 × 10⁵ m/s. With one relaxation time, the current's spin polarisation is 96%, in favour of the majority spin.", "The remaining notes are on the crystal's structure and ground state.", "DFT often gives a metal weak moments that the real one lacks, so this one's may not be real."]}, "run_times": {"this_property": ["r²SCAN single point with band energies, 5 runs (16 atoms, 512 k-points, spin-polarised): from 27 s (bands at 51 k-points) to 67 s (bands at 330 k-points) on 16 vCPUs (AMD EPYC), summing to 3.9 min.", "BoltzTraP2, band interpolation and Boltzmann transport, 3 runs (16 atoms, 15 bands): from 4 s (51 irreducible k-points) to 8 s (330 irreducible k-points) on 4 vCPUs (AMD EPYC), summing to 16 s.", "Together these used 63 vCPU-minutes."]}}